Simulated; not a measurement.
{"material": "P4₂/nmc HfO₂(101) on R-3m Bi₂Te₂S(0001)", "family": "junctions of semiconductors and insulators", "design": {"substrate": "Bi2Te2S", "film": "HfO2 P4_2/nmc", "fit": 1}, "method": "One abrupt interface between two stoichiometric slabs in vacuum, at 0 K, with the film strained to the substrate. Indices are on the axes of each space group's standard setting. Each crystal was relaxed beforehand in r²SCAN+rVV10 in VASP. The learned potential PET-MAD ranked its faces and endings, and with D3 chose the arrangement, and but for magnetic metals and some other magnets set the film's thinning and inner displacements and each slab's far face, which DFT holds as they are. r²SCAN+rVV10 in our DFT code (PAW, 480 eV, dipole correction) relaxed up to 6 Å on each side of the interface, and the same atoms of each slab alone, for up to three pairs of endings. The values are those of the pair with the highest work of separation less the cost of its two cuts, which is the potential's less what the bare slabs gain in DFT. Band edges are those of the unstrained bulk crystals in HSE06, plus any spin–orbit shift, lined up by the atoms' potentials in each slab's middle, and followed to the interface along any field there. The spin–orbit shifts of Bi₂Te₂S are HSE06's own, on that build. They're how far the whole zone's edges move, against the mean potential, when the coupling is turned on. The spin–orbit shifts of HfO₂ are from r²SCAN in VASP.", "check_against_measurements": {"summary": "The valence offsets were compared with published measurements on 103 pairs, whatever face was measured, and the conduction offsets on 40, many of them derived from measured gaps. They were 0.91 and 0.93 eV off (root mean square). Half of the valence offsets were within 0.38 eV, but 19 missed by over 1 eV, and the worst by 3.9 eV. Sorted afterwards, those with a face that is said to be made neutral by a partly filled plane, or with a warning of a field, did no better than predicting no change, and those with a gap of over 6 eV were about 1.2 eV off. The work and the dipole are unchecked. About a fifth of the library was added after this comparison: most of its magnets, ordered alloys and semimetals, every crystal of over 24 atoms, and those with Pr, Nd or a noble gas.", "properties": {"valence offset": {"bar": "missed, with a mean error in a change of 0.92 eV, against a bar of 0.35 and 1.76 for predicting no change", "least_change_taken_as_resolved": "0.95 eV"}, "conduction offset": {"bar": "missed, with a mean error in a change of 0.70 eV, against a bar of 0.35 and 1.42 for predicting no change", "least_change_taken_as_resolved": "0.95 eV"}}}, "known_limit": "Our DFT code often warns that a k-mesh, which is shifted off Γ, lacks the crystal's symmetry. For 107 bulk crystals with that warning, the HSE06 gaps were within 0.1 eV of VASP's. Its effect on the slabs is untested.", "warnings": ["Nothing tests how far the two crystals would react in time, or whether this interface could be grown. Other faces, endings or oxygen contents can give very different values."], "caution": "Some of these results are doubtful; see the notes after them.", "substrate": {"formula": "Bi2Te2S", "space_group": "R-3m", "lattice_lengths_A": [4.259, 4.259, 30.581], "face": "(0001)", "cells_in_the_ending": 1, "outer_planes_before_relaxing": "Te, Bi at 1.8 Å", "on_the_relaxed_bare_face": "each element's outermost atom lies at a depth of 0.0 Å for Te, 1.8 Å for Bi and 3.5 Å for S", "hse06_gap_eV": 0.14, "r2scan_rvv10_gap_without_spin_orbit_coupling_eV": 0.61, "spin_orbit_coupling_included": true, "bare_ionisation_energy_eV": 5.33, "bare_electron_affinity_eV": 5.2}, "film": {"formula": "HfO2", "space_group": "P4_2/nmc", "lattice_lengths_A": [3.564, 3.564, 5.152], "face": "(101)", "cells_in_the_ending": 1, "outer_planes_before_relaxing": "O₂, Hf₂ at 0.9 Å, O₂ at 1.6 Å, O₂ at 3.1 Å", "on_the_relaxed_bare_face": "each element's outermost atom lies at a depth of 0.0 Å for O and 0.9 Å for Hf", "note": "The lattice lengths are the unstrained crystal's, and the bare levels the strained film's.", "hse06_gap_eV": 6.3, "r2scan_rvv10_gap_without_spin_orbit_coupling_eV": 5.16, "spin_orbit_coupling_included": true, "bare_ionisation_energy_eV": 8.23, "bare_electron_affinity_eV": 1.93}, "fit": "2 cells of HfO₂(101) on 3 of Bi₂Te₂S(0001), with [1-1-1] along [10-10], in 47.1 Å² and 129 atoms; the film is strained by +3.5% and +2.0% in the plane and −2.6% along its normal", "values": {"valence_offset_eV": -2.61, "conduction_offset_eV": 3.55, "work_of_separation_J_per_m2": 0.39, "shortest_distance_across_A": 2.97, "interface_dipole_eV": 0.29, "alignment": "straddling (type I), with the lower conduction edge in Bi₂Te₂S and the higher valence edge in Bi₂Te₂S"}, "standard_errors": {}, "definitions": {"valence_offset_eV": "The film's valence edge less the substrate's.", "conduction_offset_eV": "The film's conduction edge less the substrate's.", "work_of_separation_J_per_m2": "The energy to part the interface into two relaxed slabs, with the film still strained.", "shortest_distance_across_A": "The shortest distance between an atom of the substrate and one of the film.", "interface_dipole_eV": "How far joining raises the film's levels against the substrate's, from where a common vacuum level puts them."}, "search": ["the learned potential PET-MAD, with D3's dispersion, relaxed 32 placings, and has a work of separation of 0.38 J/m² for this one", "Bi₂Te₂S ends, before relaxing and in one cell of its face, in Te, Bi at 1.8 Å", "HfO₂ ends, before relaxing and in one cell of its face, in O₂, Hf₂ at 0.9 Å, O₂ at 1.6 Å, O₂ at 3.1 Å"], "other_endings": [], "bonding": "shortest distance across 2.97 Å (O–Te, the film's atom first); contacts within 1.17 times their covalent radii and 0.7 Å of both atoms' shortest: Hf–Te 2.1 per nm² at 3.40 Å", "structure": {"cell_A": [[0.0, 7.377, 0.0], [-6.389, -3.689, 0.0], [0.0, 0.0, 64.0]], "symbols": "Te Bi S Bi Te Te Bi S Bi Te Te Bi S Bi Te Te Bi S Bi Te Te Bi S Bi Te Te Bi S Bi Te Te Bi S Bi Te Te Bi S Bi Te Te Bi S Bi Te O O Hf Hf O O O O Hf Hf O O O O Hf Hf O O O O Hf Hf O O O O Hf Hf O O O O Hf Hf O O O O Hf Hf O O O O Hf Hf O O O O Hf Hf O O O O Hf Hf O O O O Hf Hf O O O O Hf Hf O O O O Hf Hf O O O O Hf Hf O O", "substrate_atoms": 45, "positions_from_the_learned_potential_A": [[-2.12, 3.69, 7.65], [-2.12, 1.24, 9.43], [-4.25, 2.46, 11.17], [-2.13, 3.69, 12.89], [-2.13, 1.23, 14.67], [-4.26, 2.46, 17.85], [-4.26, 0.0, 19.63], [-2.13, 1.23, 21.36], [-4.26, 2.46, 23.09], [-4.26, 0.0, 24.86], [-2.13, 1.23, 28.04], [-4.26, 2.46, 29.82], [-4.22, 0.06, 31.54], [-2.15, 1.2, 33.31], [-4.32, 2.52, 35.07], [-4.25, 0.0, 7.65], [-4.25, -2.45, 9.43], [-6.38, -1.23, 11.17], [-4.26, -0.0, 12.89], [-4.26, -2.46, 14.67], [-0.0, 2.46, 17.85], [-6.39, -3.69, 19.63], [-4.26, -2.46, 21.36], [-0.0, 2.46, 23.09], [-6.39, -3.69, 24.86], [-4.26, -2.46, 28.04], [-6.39, -1.23, 29.82], [-0.12, 0.02, 31.54], [-4.23, 4.88, 33.27], [-6.31, -1.23, 34.96], [-6.38, 3.69, 7.65], [-6.38, 1.24, 9.43], [-2.12, -1.23, 11.17], [-0.0, -0.0, 12.89], [-6.39, 1.23, 14.67], [-2.13, -1.23, 17.85], [-2.13, 3.69, 19.63], [-0.0, 4.92, 21.36], [-2.13, -1.23, 23.09], [-2.13, 3.69, 24.86], [-0.0, 4.92, 28.04], [-2.13, -1.23, 29.82], [-2.08, 3.6, 31.56], [-0.01, 4.91, 33.28], [-2.16, 6.04, 35.06], [-3.18, -1.4, 56.35], [-3.04, 2.89, 56.02], [-1.74, 0.98, 55.35], [-5.12, 2.78, 55.51], [-3.8, 0.7, 54.84], [-4.47, 4.69, 54.53], [-5.23, 2.45, 53.51], [-1.98, 1.22, 53.15], [-4.04, 4.7, 52.54], [-3.98, 1.05, 52.65], [-2.89, -1.05, 52.03], [-3.33, 2.97, 51.72], [-4.04, 0.82, 50.59], [-4.29, -2.44, 50.29], [-3.1, 2.87, 49.68], [-3.11, -0.8, 49.78], [-5.12, 2.68, 49.18], [-2.16, 1.25, 48.87], [-3.01, -0.97, 47.74], [-3.25, 3.14, 47.44], [-2.06, 1.08, 46.83], [-5.27, 2.95, 46.92], [-4.08, 0.88, 46.33], [-1.13, -0.54, 46.01], [-5.17, 2.77, 44.88], [-2.22, 1.35, 44.58], [-4.22, 4.82, 43.97], [-4.23, 1.16, 44.07], [-3.05, -0.91, 43.47], [-3.29, 3.2, 43.16], [-4.16, 1.05, 42.03], [-1.24, -0.54, 41.75], [-3.4, 2.96, 41.11], [-3.26, -0.6, 41.17], [-5.38, 2.91, 40.6], [-2.23, 1.44, 40.43], [-2.62, -0.74, 39.21], [-3.5, 3.05, 38.88], [-2.23, 1.18, 38.33], [-5.59, 3.36, 38.36], [-4.06, 0.74, 37.53], [-0.83, 0.18, 37.25], [-6.38, -3.24, 56.35], [-6.23, 1.04, 56.02], [-4.94, -0.86, 55.35], [-1.93, 4.63, 55.51], [-0.61, 2.55, 54.84], [-1.27, 6.53, 54.53], [-2.03, 4.29, 53.51], [-5.18, -0.62, 53.15], [-0.85, 6.54, 52.54], [-0.79, 2.9, 52.65], [-6.08, -2.9, 52.03], [-0.13, 4.82, 51.72], [-0.85, 2.66, 50.59], [-1.09, -0.6, 50.29], [-6.29, 1.02, 49.68], [-6.3, -2.64, 49.78], [-1.92, 4.52, 49.18], [-5.35, -0.59, 48.87], [-6.2, -2.81, 47.74], [-0.06, 4.99, 47.44], [-5.26, -0.77, 46.83], [-2.07, 4.79, 46.92], [-0.89, 2.73, 46.33], [-4.32, -2.38, 46.01], [-1.98, 4.62, 44.88], [-5.41, -0.49, 44.58], [-1.03, 6.66, 43.97], [-1.04, 3.0, 44.07], [-6.24, -2.75, 43.47], [-0.09, 5.05, 43.16], [-0.7, 2.91, 42.02], [-4.41, -2.26, 41.67], [-0.06, 4.83, 41.09], [-0.12, 1.12, 41.3], [-2.06, 4.49, 40.51], [-5.17, -0.17, 40.12], [-6.3, -2.4, 39.31], [-0.21, 5.25, 38.73], [-5.46, -0.56, 38.18], [-2.32, 4.72, 38.44], [-1.17, 3.05, 37.78], [-4.32, -2.24, 37.69]], "relaxed_positions_A": [[-2.12, 3.69, 7.65], [-2.12, 1.24, 9.43], [-4.25, 2.46, 11.17], [-2.13, 3.69, 12.89], [-2.13, 1.23, 14.67], [-4.26, 2.46, 17.85], [-4.26, 0.0, 19.63], [-2.13, 1.23, 21.36], [-4.26, 2.46, 23.09], [-4.26, 0.0, 24.86], [-2.13, 1.23, 28.04], [-4.26, 2.46, 29.82], [-4.21, 0.07, 31.54], [-2.13, 1.21, 33.28], [-4.29, 2.53, 35.07], [-4.25, 0.0, 7.65], [-4.25, -2.45, 9.43], [-6.38, -1.23, 11.17], [-4.26, 0.0, 12.89], [-4.26, -2.46, 14.67], [0.0, 2.46, 17.85], [-6.39, -3.69, 19.63], [-4.26, -2.46, 21.36], [0.0, 2.46, 23.09], [-6.39, -3.69, 24.86], [-4.26, -2.46, 28.04], [-6.39, -1.23, 29.82], [-0.1, 0.02, 31.54], [-4.21, 4.9, 33.26], [-6.3, -1.23, 34.98], [-6.38, 3.69, 7.65], [-6.38, 1.24, 9.43], [-2.12, -1.23, 11.17], [0.0, 0.0, 12.89], [-6.39, 1.23, 14.67], [-2.13, -1.23, 17.85], [-2.13, 3.69, 19.63], [0.0, 4.92, 21.36], [-2.13, -1.23, 23.09], [-2.13, 3.69, 24.86], [0.0, 4.92, 28.04], [-2.13, -1.23, 29.82], [-2.08, 3.6, 31.56], [0.01, 4.92, 33.28], [-2.15, 6.06, 35.07], [-3.19, -1.4, 56.37], [-3.04, 2.88, 56.05], [-1.75, 0.97, 55.37], [-5.13, 2.78, 55.54], [-3.81, 0.7, 54.86], [-4.48, 4.68, 54.55], [-5.24, 2.44, 53.53], [-1.99, 1.22, 53.17], [-4.05, 4.69, 52.56], [-3.99, 1.05, 52.67], [-2.9, -1.06, 52.05], [-3.34, 2.96, 51.74], [-4.05, 0.81, 50.62], [-4.3, -2.45, 50.31], [-3.11, 2.86, 49.71], [-3.12, -0.8, 49.8], [-5.12, 2.67, 49.2], [-2.17, 1.25, 48.89], [-3.02, -0.98, 47.76], [-3.26, 3.14, 47.46], [-2.07, 1.07, 46.85], [-5.28, 2.94, 46.94], [-4.09, 0.88, 46.35], [-1.14, -0.54, 46.03], [-5.18, 2.77, 44.9], [-2.23, 1.35, 44.6], [-4.23, 4.81, 43.99], [-4.24, 1.15, 44.09], [-3.06, -0.91, 43.49], [-3.3, 3.2, 43.18], [-4.18, 1.04, 42.05], [-1.25, -0.54, 41.78], [-3.4, 2.96, 41.13], [-3.26, -0.6, 41.19], [-5.39, 2.91, 40.64], [-2.24, 1.43, 40.47], [-2.61, -0.75, 39.25], [-3.51, 3.05, 38.92], [-2.22, 1.17, 38.36], [-5.59, 3.36, 38.4], [-4.07, 0.75, 37.59], [-0.82, 0.15, 37.28], [-6.39, -3.25, 56.37], [-6.24, 1.03, 56.05], [-4.94, -0.87, 55.37], [-1.94, 4.62, 55.54], [-0.62, 2.54, 54.86], [-1.28, 6.53, 54.55], [-2.04, 4.28, 53.53], [-5.19, -0.63, 53.17], [-0.86, 6.54, 52.56], [-0.79, 2.89, 52.67], [-6.09, -2.9, 52.05], [-0.14, 4.81, 51.74], [-0.86, 2.66, 50.62], [-1.1, -0.6, 50.31], [-6.3, 1.02, 49.71], [-6.31, -2.65, 49.8], [-1.93, 4.51, 49.2], [-5.36, -0.6, 48.89], [-6.21, -2.82, 47.76], [-0.07, 4.98, 47.46], [-5.27, -0.77, 46.85], [-2.08, 4.78, 46.94], [-0.9, 2.72, 46.35], [-4.33, -2.39, 46.03], [-1.98, 4.61, 44.9], [-5.42, -0.5, 44.6], [-1.04, 6.66, 43.99], [-1.05, 2.99, 44.09], [-6.25, -2.76, 43.49], [-0.1, 5.04, 43.18], [-0.71, 2.91, 42.05], [-4.42, -2.27, 41.7], [-0.07, 4.82, 41.11], [-0.12, 1.11, 41.32], [-2.07, 4.49, 40.55], [-5.18, -0.19, 40.15], [-6.34, -2.41, 39.33], [-0.21, 5.23, 38.78], [-5.47, -0.55, 38.21], [-2.32, 4.71, 38.48], [-1.18, 3.05, 37.82], [-4.33, -2.24, 37.75]], "largest_force_eV_per_A": 0.057}, "notes_on_the_results": {"warnings": ["Spin–orbit coupling may close or invert Bi₂Te₂S's gap, so its edges may be out by a few tenths of an eV.", "The comparison with measurements had no search of the whole zone, and took every spin–orbit shift from r²SCAN, so it doesn't test how the edges of Bi₂Te₂S are found here."]}, "run_times": ["structure search with the learned potential PET-MAD and D3 (129 atoms): 464 s on 16 vCPUs (AMD EPYC).", "r²SCAN+rVV10 potentials and edges of a bulk crystal in our DFT code, 2 runs (5 to 6 atoms): 4 to 14 s each on 16 vCPUs (AMD EPYC).", "HSE06 band edges of a bulk crystal in our DFT code, 2 runs (5 to 6 atoms): 7 to 16 s each on 16 vCPUs (AMD EPYC).", "r²SCAN+rVV10 relaxation of a slab in our DFT code, 3 runs (45 to 129 atoms): 35 to 1,686 s each on 16 vCPUs (AMD EPYC, Intel Xeon).", "r²SCAN+rVV10 single point of a slab in our DFT code, 3 runs (45 to 129 atoms): 49 to 272 s each on 16 vCPUs (AMD EPYC).", "HSE06 band edges of Bi₂Te₂S, at listed points and over the zone, in our DFT code (5 atoms): 21 s on 16 vCPUs (Intel Xeon).", "HSE06 band edges of Bi₂Te₂S over the zone, without and with spin–orbit coupling, each started from r²SCAN, in our DFT code (5 atoms): 418 s on 16 vCPUs (Intel Xeon).", "HSE06 band edges of HfO₂, at listed points and over the zone, in our DFT code (6 atoms): 7 s on 16 vCPUs (AMD EPYC)."]}